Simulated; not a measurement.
{"material": "P6₃/mmc WSe₂(0001) on R-3m Sb₂Te₃(0001)", "family": "junctions of semiconductors and insulators", "design": {"substrate": "Sb2Te3", "film": "WSe2", "fit": 1}, "method": "One abrupt interface between two stoichiometric slabs in vacuum, at 0 K, with the film strained to the substrate. Indices are on the axes of each space group's standard setting. Each crystal was relaxed beforehand in r²SCAN+rVV10 in VASP. The learned potential PET-MAD ranked its faces and endings, and with D3 chose the arrangement, and but for magnetic metals and some other magnets set the film's thinning and inner displacements and each slab's far face, which DFT holds as they are. r²SCAN+rVV10 in our DFT code (PAW, 480 eV, dipole correction) relaxed up to 6 Å on each side of the interface, and the same atoms of each slab alone, for up to three pairs of endings. The values are those of the pair with the highest work of separation less the cost of its two cuts, which is the potential's less what the bare slabs gain in DFT. Band edges are those of the unstrained bulk crystals in HSE06, plus any spin–orbit shift, lined up by the atoms' potentials in each slab's middle, and followed to the interface along any field there. The spin–orbit shifts of Sb₂Te₃ are HSE06's own, on that build. They're how far the whole zone's edges move, against the mean potential, when the coupling is turned on. The spin–orbit shifts of WSe₂ are from r²SCAN in VASP.", "check_against_measurements": {"summary": "The valence offsets were compared with published measurements on 103 pairs, whatever face was measured, and the conduction offsets on 40, many of them derived from measured gaps. They were 0.91 and 0.93 eV off (root mean square). Half of the valence offsets were within 0.38 eV, but 19 missed by over 1 eV, and the worst by 3.9 eV. Sorted afterwards, those with a face that is said to be made neutral by a partly filled plane, or with a warning of a field, did no better than predicting no change, and those with a gap of over 6 eV were about 1.2 eV off. The work and the dipole are unchecked. About a fifth of the library was added after this comparison: most of its magnets, ordered alloys and semimetals, every crystal of over 24 atoms, and those with Pr, Nd or a noble gas.", "properties": {"valence offset": {"bar": "missed, with a mean error in a change of 0.92 eV, against a bar of 0.35 and 1.76 for predicting no change", "least_change_taken_as_resolved": "0.95 eV"}, "conduction offset": {"bar": "missed, with a mean error in a change of 0.70 eV, against a bar of 0.35 and 1.42 for predicting no change", "least_change_taken_as_resolved": "0.95 eV"}}}, "known_limit": "Our DFT code often warns that a k-mesh, which is shifted off Γ, lacks the crystal's symmetry. For 107 bulk crystals with that warning, the HSE06 gaps were within 0.1 eV of VASP's. Its effect on the slabs is untested.", "warnings": ["Nothing tests how far the two crystals would react in time, or whether this interface could be grown. Other faces, endings or oxygen contents can give very different values."], "caution": "Some of these results are doubtful; see the notes after them.", "substrate": {"formula": "Sb2Te3", "space_group": "R-3m", "lattice_lengths_A": [4.282, 4.282, 31.137], "face": "(0001)", "cells_in_the_ending": 1, "outer_planes_before_relaxing": "Te, Sb at 1.7 Å", "on_the_relaxed_bare_face": "each element's outermost atom lies at a depth of 0.0 Å for Te and 1.7 Å for Sb", "hse06_gap_eV": null, "r2scan_rvv10_gap_without_spin_orbit_coupling_eV": 0.32, "spin_orbit_coupling_included": true, "bare_ionisation_energy_eV": null, "bare_electron_affinity_eV": null}, "film": {"formula": "WSe2", "space_group": "P6_3/mmc", "lattice_lengths_A": [3.299, 3.299, 13.083], "face": "(0001)", "cells_in_the_ending": 1, "outer_planes_before_relaxing": "Se, W at 1.7 Å", "on_the_relaxed_bare_face": "each element's outermost atom lies at a depth of 0.0 Å for Se and 1.7 Å for W", "note": "The lattice lengths are the unstrained crystal's, and the bare levels the strained film's.", "hse06_gap_eV": 1.4, "r2scan_rvv10_gap_without_spin_orbit_coupling_eV": 1.12, "spin_orbit_coupling_included": true, "bare_ionisation_energy_eV": 5.02, "bare_electron_affinity_eV": 3.63}, "fit": "7 cells of WSe₂(0001) on 4 of Sb₂Te₃(0001), with [1-540] along [1-210], in 63.5 Å² and 144 atoms; the film is strained by −1.9% and −1.9% in the plane and +1.3% along its normal", "values": {"valence_offset_eV": null, "conduction_offset_eV": null, "work_of_separation_J_per_m2": 0.28, "shortest_distance_across_A": 3.65, "interface_dipole_eV": -0.01, "alignment": null}, "standard_errors": {}, "definitions": {"valence_offset_eV": "The film's valence edge less the substrate's.", "conduction_offset_eV": "The film's conduction edge less the substrate's.", "work_of_separation_J_per_m2": "The energy to part the interface into two relaxed slabs, with the film still strained.", "shortest_distance_across_A": "The shortest distance between an atom of the substrate and one of the film.", "interface_dipole_eV": "How far joining raises the film's levels against the substrate's, from where a common vacuum level puts them."}, "search": ["the learned potential PET-MAD, with D3's dispersion, relaxed 32 placings, and has a work of separation of 0.31 J/m² for this one", "Sb₂Te₃ ends, before relaxing and in one cell of its face, in Te, Sb at 1.7 Å", "WSe₂ ends, before relaxing and in one cell of its face, in Se, W at 1.7 Å"], "other_endings": [], "bonding": "shortest distance across 3.65 Å (Se–Te, the film's atom first); contacts within 1.17 times their covalent radii and 0.7 Å of both atoms' shortest: none", "structure": {"cell_A": [[8.564, 0.0, 0.0], [-4.282, 7.417, 0.0], [0.0, 0.0, 69.12]], "symbols": "Te Sb Te Sb Te Te Sb Te Sb Te Te Sb Te Sb Te Te Sb Te Sb Te Te Sb Te Sb Te Te Sb Te Sb Te Te Sb Te Sb Te Te Sb Te Sb Te Te Sb Te Sb Te Te Sb Te Sb Te Te Sb Te Sb Te Te Sb Te Sb Te Se W Se Se W Se Se W Se Se W Se Se W Se Se W Se Se W Se Se W Se Se W Se Se W Se Se W Se Se W Se Se W Se Se W Se Se W Se Se W Se Se W Se Se W Se Se W Se Se W Se Se W Se Se W Se Se W Se Se W Se Se W Se Se W Se Se W Se Se W Se", "substrate_atoms": 60, "positions_from_the_learned_potential_A": [[0.0, 0.0, 7.07], [2.15, 1.24, 8.76], [0.0, 2.47, 10.74], [2.14, 3.71, 12.7], [2.14, 1.24, 14.41], [0.0, 2.47, 17.43], [0.0, 0.0, 19.14], [2.14, 1.24, 21.11], [-0.0, 2.47, 23.08], [2.14, 3.71, 24.78], [2.14, 1.24, 27.81], [0.0, 2.47, 29.51], [4.28, 7.42, 31.49], [2.14, 1.23, 33.45], [0.02, 2.5, 35.13], [-2.14, 3.71, 7.07], [0.0, 4.95, 8.76], [-2.14, 6.18, 10.74], [-0.0, 7.42, 12.7], [-0.0, 4.94, 14.41], [-2.14, 6.18, 17.43], [-2.14, 3.71, 19.14], [-0.0, 4.94, 21.11], [-2.14, 6.18, 23.08], [-0.0, 7.42, 24.78], [0.0, 4.94, 27.81], [-2.14, 6.18, 29.51], [6.41, 3.71, 31.48], [-0.0, 4.94, 33.43], [-2.14, 6.15, 35.13], [4.29, 0.0, 7.07], [6.43, 1.24, 8.76], [4.28, 2.47, 10.74], [6.42, 3.71, 12.7], [6.42, 1.24, 14.41], [4.28, 2.47, 17.43], [4.28, 0.0, 19.14], [6.42, 1.24, 21.11], [4.28, 2.47, 23.08], [6.42, 3.71, 24.78], [6.42, 1.24, 27.81], [4.28, 2.47, 29.51], [4.29, 0.01, 31.48], [6.42, 1.24, 33.46], [4.28, 2.47, 35.16], [2.15, 3.71, 7.07], [4.29, 4.95, 8.76], [2.14, 6.18, 10.74], [4.28, 7.42, 12.7], [4.28, 4.94, 14.41], [2.14, 6.18, 17.43], [2.14, 3.71, 19.14], [4.28, 4.94, 21.11], [2.14, 6.18, 23.08], [4.28, 7.42, 24.78], [4.28, 4.94, 27.81], [2.14, 6.18, 29.51], [2.14, 3.7, 31.48], [4.28, 4.94, 33.46], [2.12, 6.19, 35.14], [5.06, 5.57, 62.05], [5.67, 3.81, 60.36], [5.05, 5.57, 58.68], [5.67, 3.82, 55.36], [5.06, 5.58, 53.67], [5.67, 3.82, 51.98], [5.06, 5.58, 48.73], [5.67, 3.82, 47.04], [5.06, 5.58, 45.35], [5.67, 3.82, 42.04], [5.06, 5.59, 40.36], [5.68, 3.82, 38.67], [6.89, 0.27, 62.05], [3.22, 5.92, 60.36], [6.89, 0.27, 58.68], [3.22, 5.94, 55.36], [6.89, 0.29, 53.67], [3.22, 5.94, 51.98], [6.89, 0.29, 48.73], [3.22, 5.94, 47.04], [6.89, 0.29, 45.35], [3.22, 5.94, 42.04], [6.89, 0.29, 40.36], [3.24, 5.94, 38.68], [2.0, 4.51, 62.05], [2.61, 2.75, 60.36], [2.0, 4.51, 58.68], [2.61, 2.76, 55.36], [2.0, 4.52, 53.67], [2.61, 2.76, 51.98], [2.0, 4.52, 48.73], [2.61, 2.76, 47.04], [2.0, 4.52, 45.35], [2.61, 2.76, 42.04], [2.0, 4.53, 40.36], [2.61, 2.76, 38.67], [4.45, 2.39, 62.05], [5.05, 0.63, 60.36], [4.44, 2.39, 58.68], [5.06, 0.64, 55.36], [4.44, 2.4, 53.67], [5.06, 0.64, 51.98], [4.44, 2.4, 48.73], [5.06, 0.64, 47.04], [4.44, 2.4, 45.35], [5.06, 0.64, 42.04], [4.45, 2.41, 40.35], [5.06, 0.64, 38.67], [-0.45, 6.63, 62.05], [0.16, 4.87, 60.36], [-0.45, 6.63, 58.68], [0.16, 4.88, 55.36], [-0.45, 6.64, 53.67], [0.16, 4.88, 51.98], [-0.45, 6.64, 48.73], [0.16, 4.88, 47.04], [-0.45, 6.64, 45.35], [0.16, 4.88, 42.04], [-0.44, 6.65, 40.36], [0.17, 4.88, 38.66], [-1.06, 3.45, 62.05], [-0.45, 1.69, 60.36], [-1.06, 3.45, 58.68], [-0.45, 1.7, 55.36], [-1.06, 3.46, 53.67], [-0.45, 1.7, 51.98], [-1.06, 3.46, 48.73], [-0.45, 1.7, 47.04], [-1.06, 3.46, 45.35], [-0.45, 1.7, 42.05], [-1.06, 3.47, 40.36], [-0.45, 1.69, 38.68], [1.39, 1.33, 62.05], [-2.29, 6.98, 60.36], [1.38, 1.33, 58.68], [-2.29, 7.0, 55.36], [1.39, 1.34, 53.67], [-2.29, 7.0, 51.98], [1.39, 1.34, 48.73], [-2.29, 7.0, 47.04], [1.39, 1.34, 45.35], [-2.28, 7.0, 42.05], [1.39, 1.35, 40.37], [-2.28, 7.01, 38.68]], "relaxed_positions_A": [[0.0, 0.0, 7.07], [2.15, 1.24, 8.76], [0.0, 2.47, 10.74], [2.14, 3.71, 12.7], [2.14, 1.24, 14.41], [0.0, 2.47, 17.43], [0.0, 0.0, 19.14], [2.14, 1.24, 21.11], [0.0, 2.47, 23.08], [2.14, 3.71, 24.78], [2.14, 1.24, 27.81], [0.0, 2.47, 29.51], [4.28, 7.42, 31.5], [2.15, 1.23, 33.47], [0.0, 2.5, 35.15], [-2.14, 3.71, 7.07], [0.0, 4.95, 8.76], [-2.14, 6.18, 10.74], [0.0, 7.42, 12.7], [0.0, 4.94, 14.41], [-2.14, 6.18, 17.43], [-2.14, 3.71, 19.14], [0.0, 4.94, 21.11], [-2.14, 6.18, 23.08], [0.0, 7.42, 24.78], [0.0, 4.94, 27.81], [-2.14, 6.18, 29.51], [6.41, 3.71, 31.49], [0.01, 4.94, 33.44], [-2.15, 6.16, 35.15], [4.29, 0.0, 7.07], [6.43, 1.24, 8.76], [4.28, 2.47, 10.74], [6.42, 3.71, 12.7], [6.42, 1.24, 14.41], [4.28, 2.47, 17.43], [4.28, 0.0, 19.14], [6.42, 1.24, 21.11], [4.28, 2.47, 23.08], [6.42, 3.71, 24.78], [6.42, 1.24, 27.81], [4.28, 2.47, 29.51], [4.28, 0.01, 31.49], [6.43, 1.24, 33.47], [4.28, 2.48, 35.17], [2.15, 3.71, 7.07], [4.29, 4.95, 8.76], [2.14, 6.18, 10.74], [4.28, 7.42, 12.7], [4.28, 4.94, 14.41], [2.14, 6.18, 17.43], [2.14, 3.71, 19.14], [4.28, 4.94, 21.11], [2.14, 6.18, 23.08], [4.28, 7.42, 24.78], [4.28, 4.94, 27.81], [2.14, 6.18, 29.51], [2.14, 3.7, 31.49], [4.28, 4.94, 33.47], [2.11, 6.19, 35.16], [5.06, 5.58, 62.02], [5.67, 3.81, 60.34], [5.06, 5.58, 58.65], [5.67, 3.82, 55.33], [5.06, 5.59, 53.65], [5.67, 3.82, 51.96], [5.06, 5.59, 48.71], [5.67, 3.82, 47.02], [5.06, 5.59, 45.33], [5.67, 3.82, 42.06], [5.06, 5.59, 40.38], [5.67, 3.82, 38.67], [6.9, 0.28, 62.02], [3.22, 5.93, 60.34], [6.89, 0.28, 58.65], [3.22, 5.94, 55.33], [6.89, 0.29, 53.65], [3.22, 5.94, 51.96], [6.89, 0.29, 48.71], [3.22, 5.94, 47.02], [6.89, 0.29, 45.33], [3.23, 5.94, 42.06], [6.89, 0.29, 40.38], [3.23, 5.94, 38.69], [2.0, 4.52, 62.02], [2.61, 2.75, 60.34], [2.0, 4.52, 58.65], [2.61, 2.76, 55.33], [2.0, 4.53, 53.65], [2.61, 2.76, 51.96], [2.0, 4.53, 48.71], [2.61, 2.76, 47.02], [2.0, 4.53, 45.33], [2.62, 2.77, 42.06], [2.0, 4.53, 40.37], [2.61, 2.76, 38.68], [4.45, 2.4, 62.02], [5.06, 0.63, 60.34], [4.45, 2.4, 58.65], [5.06, 0.65, 55.33], [4.45, 2.41, 53.65], [5.06, 0.65, 51.96], [4.45, 2.41, 48.71], [5.06, 0.65, 47.02], [4.45, 2.41, 45.33], [5.06, 0.64, 42.06], [4.45, 2.41, 40.36], [5.06, 0.64, 38.67], [-0.45, 6.64, 62.02], [0.16, 4.87, 60.34], [-0.45, 6.64, 58.65], [0.16, 4.88, 55.33], [-0.45, 6.65, 53.65], [0.16, 4.88, 51.96], [-0.45, 6.65, 48.71], [0.16, 4.88, 47.02], [-0.45, 6.65, 45.33], [0.17, 4.88, 42.06], [-0.45, 6.65, 40.37], [0.17, 4.88, 38.67], [-1.06, 3.46, 62.02], [-0.45, 1.69, 60.34], [-1.06, 3.46, 58.65], [-0.45, 1.7, 55.33], [-1.06, 3.47, 53.65], [-0.45, 1.7, 51.96], [-1.06, 3.47, 48.71], [-0.45, 1.7, 47.02], [-1.06, 3.47, 45.33], [-0.45, 1.7, 42.06], [-1.06, 3.47, 40.37], [-0.45, 1.69, 38.69], [1.39, 1.34, 62.02], [-2.28, 6.99, 60.34], [1.39, 1.34, 58.65], [-2.28, 7.0, 55.33], [1.39, 1.35, 53.65], [-2.28, 7.0, 51.96], [1.39, 1.35, 48.71], [-2.28, 7.0, 47.02], [1.39, 1.35, 45.33], [-2.28, 7.0, 42.06], [1.39, 1.35, 40.38], [-2.28, 7.01, 38.7]], "largest_force_eV_per_A": 0.015}, "notes_on_the_results": {"warnings": ["Over the whole zone, and with spin–orbit coupling, HSE06 leaves Sb₂Te₃ next to no gap, so it has no band edges to line up."], "why_null": "Values of hse06_gap_eV, bare_ionisation_energy_eV, bare_electron_affinity_eV, valence_offset_eV, conduction_offset_eV and alignment that aren't known to be sound are left out."}, "run_times": ["structure search with the learned potential PET-MAD and D3 (144 atoms): 161 s on 16 vCPUs (AMD EPYC).", "r²SCAN+rVV10 potentials and edges of a bulk crystal in our DFT code, 2 runs (5 to 6 atoms): 5 to 6 s each on 16 vCPUs (AMD EPYC).", "HSE06 band edges of a bulk crystal in our DFT code, 2 runs (5 to 6 atoms): 10 to 15 s each on 16 vCPUs (AMD EPYC).", "r²SCAN+rVV10 relaxation of a slab in our DFT code, 3 runs (60 to 144 atoms): 27 to 294 s each on 16 vCPUs (AMD EPYC, Intel Xeon).", "r²SCAN+rVV10 single point of a slab in our DFT code, 3 runs (60 to 144 atoms): 62 to 881 s each on 16 vCPUs (AMD EPYC).", "HSE06 band edges of Sb₂Te₃, at listed points and over the zone, in our DFT code (5 atoms): 10 s on 16 vCPUs (AMD EPYC).", "HSE06 band edges of Sb₂Te₃ over the zone, without and with spin–orbit coupling, each started from r²SCAN, in our DFT code (5 atoms): 398 s on 16 vCPUs (Intel Xeon).", "HSE06 band edges of WSe₂, at listed points and over the zone, in our DFT code (6 atoms): 14 s on 16 vCPUs (AMD EPYC)."]}